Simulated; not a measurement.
{"reaction": "Ir(CH2CHCH2)(CO)2 + HI → IrH(CH2CHCH2)I(CO)2", "what": "Oxidative addition in the gas: the metal inserts into the I–H bond of HI.", "abbreviations": {"CH2CHCH2": "allyl"}, "about": "One reaction of two uncharged molecules in the gas. The first is a precursor for atomic layer or chemical vapour deposition, a fragment of one or the product of its earlier exchanges, and the other a co-reactant, etchant, by-product or radical that it may meet. Such reactions run where doses overlap, and are only analogues of those on a surface. The reaction was listed by rule, so the same pair may react faster in another way, and its molecules may never have been made. Each is taken as a monomer, though some, such as BH3 and many of Al's, dimerise. Formulas show which atoms are joined, and no multiple bonds.", "method": {"program": "PySCF 2.15.1, in Gaussian basis sets with density fitting. Elements beyond Kr have scalar-relativistic core potentials, and lighter ones no relativity.", "search": "The learned potential OrbMol-v2 searched each molecule's shapes, conformers and spins. It sought the path from random guesses with the bonds half made, and by drawing the free molecules together, and followed each saddle down on both sides. Isomers of one complex are taken to interconvert freely.", "structures": "The lowest few forms of each molecule and the lowest path's saddles were relaxed in ωB97X-D3(BJ), in def2-TZVP with def2-SVP on C and H. So were that path's intermediates, and the reactants' complex and the deepest one where the potential binds them by over 34 kJ/mol, in one whole spin. That functional also gave the harmonic vibrations (by finite differences), the dipoles, the Mayer bond orders and the Hirshfeld charges, whose free atoms are spherical, spin-restricted Hartree–Fock ones.", "energies": "Single points on those structures in def2-TZVPD, with no counterpoise correction. ωB97M-V is the main method, and each molecule has the spin that is lowest in it. Open shells are unrestricted, and so is a singlet saddle, pair's complex or molecule with a partly filled d shell, where ωB97X-D3(BJ) finds that lower. Those states were tested for stability only in that functional, from which the others start. The d⁰ molecules of Cr, Ru and Os were tested too, unless a doubt says otherwise, but are taken as open shells only where all four functionals prefer that by 8 kJ/mol or more, since exact exchange favours it. Other singlet molecules are restricted and untested. r²SCAN has no exact exchange, and usually puts barriers too low. Spin–orbit coupling is left out, but for the levels of free O, OH and halogen atoms, which are from separate first-order PBE0 runs in our DFT code.", "CCSD(T)": "On restricted Hartree–Fock orbitals with a frozen core, in def2-TZVPP, plus MP2's change on going to def2-QZVPP. It isn't extrapolated to a complete basis. Transition metals' outer s and p shells, and the d shells of Ga to Br and In to I, are correlated in these valence bases with no counterpoise correction, which overbinds their saddles and complexes (by up to 26 kJ/mol, or 39%, in a few tests in MP2).", "thermal_terms": "Ideal gases at 1 bar, of rigid rotors with unscaled harmonic vibrations, each in one conformer. The entropy of modes under about 100 cm⁻¹ is damped by Grimme's formula. All the methods share these terms.", "rates": "Transition-state theory from the free reactants over each saddle, with Eckart's tunnelling. That is in series with their meeting, as hard spheres 5 Å across, and with the products' parting, by detailed balance with such a meeting (or for a single product, with its falling apart at kT/h). They're forward rates, in the limit of high pressure, with any complex in a steady state. An error of 10 kJ/mol changes one eightfold at 300 °C. The shared entropies' error can be tenfold too, and isn't in the spread."}, "known_errors": ["Against measurements on small molecules, ωB97M-V missed three of our five marks. Its reaction enthalpies are off by 7 kJ/mol on average (8%) in 27 cases with no transition metal, which passed, and by 20 (24%) in 14 with one, which missed. Its 16 rates of abstraction are off threefold on average, which passed. Its 12 other rates are off twentyfold, and their changes between like cases by 106%, which missed. The worst are its only two of transition metals: Ti(NMe2)4 with NH3 is ten million times too slow, for no known reason, and Fe(CO)4 with H2, which changes spin, 20,000 times too fast. Its 20 activation energies are off by 7 kJ/mol (42%), which missed. In that order CCSD(T), which lacks that Ti case, is off by 6%, 16%, elevenfold, eightfold and 21%. Four more cases have no calculated rate. Nearly all the rates are of silanes and germanes, and none is of Mo, W, Ru, Rh or Ir, nor of an exchange between centres, a silylation, an addition to an oxo or a transfer of O.", "In 47 random cases with a rate, most of them small, a separate search from other random starts gave one over ten times higher in 1 (2%), by 300,000 times, and over ten times lower in 2.", "DFT refines only the potential's lowest saddle for a stage, unless that fails. "], "molecules": {"Ir(CH2CHCH2)(CO)2": {"spin": "singlet", "charges_e": ["Ir -0.00"], "dipole_D": 2.63, "symmetry_number": 1}, "HI": {"spin": "singlet", "reacting_bonds": ["I–H 1.61 Å, order 0.99"], "charges_e": ["I -0.06"], "dipole_D": 0.51, "symmetry_number": 1}, "IrH(CH2CHCH2)I(CO)2": {"spin": "singlet", "reacting_bonds": ["Ir–I 2.73 Å, order 0.59", "Ir–H 1.59 Å, order 0.79"], "charges_e": ["Ir +0.12"], "dipole_D": 4.99, "symmetry_number": 1}}, "the_parted_bond_in_the_product": "I–H 4.32 Å, order 0.11", "reaction_enthalpy_at_298_K_kJ_mol": {"ωB97M-V": -119.4, "PW6B95-D3(BJ)": -103.8, "PBE0-D3(BJ)": -113.2, "r²SCAN-D4": -107.3, "CCSD(T)": -119.4, "range": "15.6 kJ/mol, 14% of their mean size", "signs": "agree"}, "of_which_zero_point_kJ_mol": 15.1, "reaction_entropy_at_298_K_J_mol_K": -159.1, "ωB97M-V_reaction_free_energy_at_1_bar_kJ_mol": {"100 °C": -59.8, "200 °C": -43.6, "300 °C": -27.4, "400 °C": -11.2}, "paths": [{"whole_spin": "singlet", "tries": 200, "path": "The lowest found. A lower one may exist.", "stages": [{"saddle_between": "the reactants' complex and the product, by descents on the potential, whose saddle is like this one", "imaginary_mode_cm-1": "74i", "enthalpy_over_the_free_reactants_at_298_K_kJ_mol": {"ωB97M-V": -13.6, "PW6B95-D3(BJ)": -18.1, "PBE0-D3(BJ)": -30.0, "r²SCAN-D4": -34.4, "CCSD(T)": -25.4, "range": "20.8 kJ/mol, 86% of their mean size", "signs": "agree"}, "of_which_zero_point_kJ_mol": 4.4, "entropy_at_298_K_J_mol_K": -152.9, "parting": ["I–H 1.76 Å, order 0.68"], "forming": ["Ir–I 3.16 Å, order 0.27", "Ir–H 1.77 Å, order 0.31"], "charge_on_the_first_reactants_atoms_e": 0.1, "structure_Å": "Ir 0.00 0.00 0.00; C 1.37 -0.28 -1.68; H 1.01 -0.24 -2.71; H 1.95 -1.18 -1.43; C 1.67 0.95 -1.02; H 1.40 1.90 -1.50; C 1.99 0.92 0.36; H 2.59 0.10 0.76; H 2.07 1.87 0.90; C -1.58 -0.30 -0.98; O -2.52 -0.42 -1.62; C -0.86 0.57 1.62; O -1.35 0.93 2.58; I 1.15 -2.62 1.34; H -0.02 -1.73 0.37"}]}], "rates": {"°C": [100, 200, 300, 400], "log10_rate_constant_cm3_per_molecule_and_s": {"ωB97M-V": [-12.5, -12.8, -13.0, -13.1], "PW6B95-D3(BJ)": [-11.9, -12.3, -12.5, -12.7], "PBE0-D3(BJ)": [-10.3, -11.0, -11.5, -11.8], "r²SCAN-D4": [-9.9, -10.6, -11.1, -11.4], "CCSD(T)": [-10.9, -11.5, -11.9, -12.1], "range": [2.6, 2.2, 1.9, 1.7]}, "ωB97M-V_log10_chance_per_collision": [-2.9, -3.2, -3.4, -3.5], "ωB97M-V_limited_at_300_°C_by": "a saddle", "ωB97M-V_tunnelling_factor_at_the_highest_saddle": [1.0, 1.0, 1.0, 1.0]}, "doubts": ["A single product has to lose its energy in collisions, so at a reactor's low pressure the rate can be far lower, or the product may fall apart in another way.", "Some of these results are doubtful; see the notes after them."], "notes_on_the_results": {"doubts": ["Its highest saddle lies below the free reactants in electronic energy, where transition-state theory overstates the rate. No barrier was sought on the way into the complex before it.", "The product's values are for its lowest isomer, whose new ligands are 177° apart. The path may end in a higher isomer that has them side by side, and no way between the two was sought."]}, "run_times": ["search over shapes, conformers and spins, with the learned potential OrbMol-v2, 3 runs (2 to 15 atoms): 7 to 83 s each on 4 vCPUs (AMD EPYC, Intel Xeon).", "ωB97X-D3(BJ) relaxations and vibrations, and single points in four functionals, in PySCF, 2 runs (13 to 15 atoms): 795 to 1,456 s each on 8 vCPUs (AMD EPYC).", "ωB97X-D3(BJ) relaxations and vibrations, and single points in four functionals, in PySCF (2 atoms): 11 s on 4 vCPUs (AMD EPYC).", "search for a reaction's path, with the learned potential OrbMol-v2, 2 runs (15 atoms): 368 to 449 s each on 16 vCPUs (AMD EPYC, Intel Xeon).", "ωB97X-D3(BJ) saddle search and vibrations, and single points in four functionals, in PySCF (15 atoms): 916 s on 8 vCPUs (AMD EPYC).", "CCSD(T) in a triple-zeta basis, and MP2 in that and a quadruple-zeta one, in PySCF, 2 runs (15 atoms): 4,267 to 4,796 s each on 32 vCPUs (AMD EPYC).", "CCSD(T) in a triple-zeta basis, and MP2 in that and a quadruple-zeta one, in PySCF (13 atoms): 3,160 s on 16 vCPUs (Intel Xeon).", "CCSD(T) in a triple-zeta basis, and MP2 in that and a quadruple-zeta one, in PySCF (2 atoms): 5 s on 4 vCPUs (AMD EPYC)."]}